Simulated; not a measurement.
{"series": "Adsorption of the hydrides of group 15 on bare amorphous InGaZnO₄", "what_changes": "the element", "about": "These values are gathered from the members' own records, and the series may have further members that aren't given here. A pair of members is compared in the methods that have both. The methods disagree on it if two put it in opposite orders, each by more than any stated margin, and it's otherwise too close to tell if one is within that margin. Signs are counted likewise. A percentage is null where the mean size is within the margin. Agreement between methods doesn't show that they're right.", "quantities": [{"quantity": "adsorption energy, in eV", "methods_and_checks": ["Plane-wave PAW DFT, with one adsorbate in a periodic slab's cell. A learned potential proposed the poses, r²SCAN+rVV10 relaxed the best, and the other functionals took its lowest structure, which they relaxed again on metals and left as it was elsewhere, so another form may be lower in them. Each value is for the lowest structure found in which the adsorbate stays whole, counted from the clean slab and the free adsorbate, and is negative for binding. A member that reacted in every start, or in effect in its lowest structure, is missing. Reactions weren't searched for and no barrier was calculated, so a member with no remark on a lower product may be only metastable too. Members can also differ in their cell, as each one's coverage shows, and unlike surfaces in their slab's thickness and in how fully they're ended."], "members": [{"member": "NH3", "note": "0.9 per nm²; N bonded to the surface's Zn at 2.04 Å, hydrogen-bonded; its class is unchecked against measurements", "r²SCAN+rVV10": -1.65, "rev-vdW-DF2": -1.49, "RPBE-D3": -1.49, "HSE06-D3": -1.6, "ωB97M-V": -1.6}, {"member": "PH3", "note": "0.9 per nm²; P bonded to the surface's Zn at 2.38 Å; its class is unchecked against measurements", "r²SCAN+rVV10": -1.18, "rev-vdW-DF2": -1.02, "RPBE-D3": -1.04, "HSE06-D3": -1.18, "ωB97M-V": -1.1}, {"member": "AsH3", "note": "0.9 per nm²; As bonded to the surface's Zn at 2.49 Å; its class is unchecked against measurements", "r²SCAN+rVV10": -1.0, "rev-vdW-DF2": -0.83, "RPBE-D3": -0.87, "HSE06-D3": -1.06, "ωB97M-V": -0.97}], "agreement": {"margin": 0.05, "all methods": {"on_each_member's_sign": {"agree": 3, "disagree": 0}, "on_each_pair's_order": {"agree": 3, "disagree": 0}}, "rev-vdW-DF2 against r²SCAN+rVV10": {"on_each_member's_sign": {"agree": 3, "disagree": 0}, "on_each_pair's_order": {"agree": 3, "disagree": 0}, "mean_difference": 0.163, "mean_absolute_difference_as_percent_of_the_mean_size": 12.8, "mean_absolute_difference_in_changes_between_members_as_percent_of_their_mean_size": 1.5}, "RPBE-D3 against r²SCAN+rVV10": {"on_each_member's_sign": {"agree": 3, "disagree": 0}, "on_each_pair's_order": {"agree": 3, "disagree": 0}, "mean_difference": 0.143, "mean_absolute_difference_as_percent_of_the_mean_size": 11.2, "mean_absolute_difference_in_changes_between_members_as_percent_of_their_mean_size": 4.6}, "HSE06-D3 against r²SCAN+rVV10": {"on_each_member's_sign": {"agree": 3, "disagree": 0}, "on_each_pair's_order": {"agree": 3, "disagree": 0}, "mean_difference": -0.00333, "mean_absolute_difference_as_percent_of_the_mean_size": 2.9, "mean_absolute_difference_in_changes_between_members_as_percent_of_their_mean_size": 16.9}, "ωB97M-V against r²SCAN+rVV10": {"on_each_member's_sign": {"agree": 3, "disagree": 0}, "on_each_pair's_order": {"agree": 3, "disagree": 0}, "mean_difference": 0.0533, "mean_absolute_difference_as_percent_of_the_mean_size": 4.2, "mean_absolute_difference_in_changes_between_members_as_percent_of_their_mean_size": 7.7}}}]}